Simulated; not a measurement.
{"title": "Ordered monolayers of R–C≡CH (R = phenyl) on Si(110), with one H on each top Si atom", "method": "Plane-wave PAW DFT in VASP 6.6.1, at 0 K with no vibrations. rev-vdW-DF2 relaxed the structures, and r²SCAN+rVV10, optB88-vdW and BEEF-vdW are single points on those. The three vdW-DFs use VASP's recommended PAW datasets at 500 eV, and r²SCAN+rVV10 harder ones at 600 eV. The single points have real-space projectors, a dipole correction and on a metal a finer mesh of k-points than the relaxations. Smearing is Gaussian, of 0.15 eV on a metal and otherwise 0.03, and energies are extrapolated to none. At each density, rigid molecules with extended chains were packed from random starts, the learned potential PET-MAD-S with D3 relaxed and varied the best of those, and DFT relaxed the lowest few. The free molecule is the lowest of up to four conformers, with its chain extended.", "known_errors": "This kind of calculation missed our marks against measured monolayers, each of which was compared at its measured density, or else at the one with the lowest energy per molecule. For 33 layers the change of work function was off by 0.5 to 0.6 eV (69 to 87%, by the functional), mostly too negative, which is about as poor as guessing one value. Only 8 of those were measured from a clean face, and there rev-vdW-DF2 was off by 0.4 eV (56%). The tilts of 22 were off by 23° (109%), mostly too large. The thicknesses of 13 were off by 18%, and the densities of 18 by 19%, both mostly too small. The energies are unchecked. A second, harder search of 55 random layers found a packing over 0.1 eV lower for 3 of them, by up to 0.3 eV (16%). It moved their changes of work function, which depend strongly on the packing, by about 0.14 eV (12%) on average, and by up to 1.6 eV. Finer k-points moved 16 layers' energies by at most 0.02 eV (0.3% on average). The layer is a perfect crystal with at most three molecules in its cell, on a flat face. So small a cell can space the heads unevenly, which overstates a layer's crowding. A real layer has disordered chains, domains and pinholes, and may rebuild the face, as thiolates do on Cu, Ag and Au by binding adatoms. The search started from the stated form of the head, with acidic protons free to move, so another form may be lower. No barrier to forming the layer, or to its falling apart, was calculated. The energies leave out the entropy that a gas loses on binding, and any solvent, so they don't by themselves say which density forms. ", "face": {"name": "Si(110), with one H on each top Si atom", "made": "The slab was cut from the bulk crystal, with 5 atomic layers and an H-capped back. The lowest layer and its H are held. It keeps the lattice constants of r²SCAN+rVV10, and was relaxed again in each layer's own cell."}, "molecule": {"formula": "C₈H₆", "smiles": "C#Cc1ccccc1", "R": "phenyl"}, "equation": "Si–H* + R–C≡CH → Si–CH=CHR*", "notation": "* marks what is on the face, and a negative energy is downhill from the clean face and the gas. A tilt is from the face's normal, and the thickness runs from the clean face's highest atom to each molecule's highest, both other than H, and is averaged over the cell's molecules. The change of work function is that of the vacuum level over the face, against that under the slab. It leaves out band bending.", "layers": [{"molecules_per_nm²": 4.79, "area_per_molecule_Å²": 20.9, "molecules_in_the_cell": 2, "k_points": "2×3", "energy_of_the_equation_per_molecule_eV": {"rev-vdW-DF2": -2.43, "r²SCAN+rVV10": -2.55, "optB88-vdW": -2.57, "BEEF-vdW": -2.05}, "energy_per_area_in_rev-vdW-DF2_eV_per_nm²": -11.6, "change_of_work_function_eV": {"rev-vdW-DF2": -0.96, "r²SCAN+rVV10": -1.0, "optB88-vdW": -0.96, "BEEF-vdW": -0.96}, "tilt_of_each_tail_degrees": [22, 22], "thickness_Å": 6.6, "each_molecule's_bonds_to_the_face_Å": ["C–Si 1.87", "C–Si 1.87"], "packings_relaxed_with_the_potential": 80, "DFT's_other_packings_above_it_eV_per_molecule": [0.0, 0.1]}, {"molecules_per_nm²": 3.19, "area_per_molecule_Å²": 31.3, "molecules_in_the_cell": 2, "k_points": "2×3", "energy_of_the_equation_per_molecule_eV": {"rev-vdW-DF2": -2.38, "r²SCAN+rVV10": -2.5, "optB88-vdW": -2.49, "BEEF-vdW": -2.1}, "energy_per_area_in_rev-vdW-DF2_eV_per_nm²": -7.6, "change_of_work_function_eV": {"rev-vdW-DF2": -0.66, "r²SCAN+rVV10": -0.68, "optB88-vdW": -0.67, "BEEF-vdW": -0.65}, "tilt_of_each_tail_degrees": [42, 32], "thickness_Å": 6.0, "each_molecule's_bonds_to_the_face_Å": ["C–Si 1.87", "C–Si 1.87"], "packings_relaxed_with_the_potential": 80, "DFT's_other_packings_above_it_eV_per_molecule": [0.01, 0.03]}], "between_the_densities": {"molecules_per_nm²_with_the_lowest_energy_per_molecule": {"rev-vdW-DF2": 4.79, "r²SCAN+rVV10": 4.79, "optB88-vdW": 4.79, "BEEF-vdW": 3.19}, "one_density_is_within_0.05_eV_of_the_lowest_in_every_method": false, "energy_of_each_added_molecule_eV": {"from 3.19 to 4.79 per nm²": {"rev-vdW-DF2": -2.5, "r²SCAN+rVV10": -2.7, "optB88-vdW": -2.7, "BEEF-vdW": -1.9}}, "note": "An added molecule's energy is a small difference between two layers, which magnifies their errors several times."}, "structure_of_one_layer": {"molecules_per_nm²": 3.19, "cell_Å": [[11.531, 0.0, 0.0], [0.0, 5.436, 0.0], [0.0, 0.0, 36.0]], "atoms_Å": ["Si 9.61 4.08 2.21 held", "H 9.61 3.20 1.00 held", "Si 7.69 0.00 2.21 held", "H 7.69 0.87 1.00 held", "Si -0.00 1.36 4.13", "Si 9.60 2.72 4.14", "Si 1.93 4.08 6.06", "Si -0.00 5.43 6.05", "Si 3.84 1.36 8.02", "Si 1.92 2.72 7.98", "Si 5.76 4.09 9.92", "H 5.72 3.24 11.16", "Si 3.84 5.43 9.95", "Si 1.92 4.08 2.21 held", "H 1.92 3.20 1.00 held", "Si 0.00 0.00 2.21 held", "H 0.00 0.87 1.00 held", "Si 3.85 1.35 4.14", "Si 1.93 2.72 4.14", "Si 5.77 4.07 6.08", "Si 3.85 5.44 6.08", "Si 7.69 1.34 8.03", "Si 5.77 2.71 8.01", "Si 9.64 4.08 9.90", "H 9.74 3.21 11.12", "Si 7.71 5.41 9.98", "Si 5.77 4.08 2.21 held", "H 5.77 3.20 1.00 held", "Si 3.84 0.00 2.21 held", "H 3.84 0.87 1.00 held", "Si 7.68 1.36 4.14", "Si 5.77 2.72 4.14", "Si 9.60 4.08 6.06", "Si 7.68 5.44 6.08", "Si -0.00 1.38 7.96", "Si 9.60 2.72 7.98", "Si 1.89 4.12 9.88", "H 1.81 3.28 11.13", "Si -0.00 5.48 9.88", "H 0.03 0.93 11.10", "C 7.84 1.06 11.51", "C 8.80 0.91 12.45", "C 9.11 1.81 13.55", "C 10.29 1.58 14.29", "C 10.67 2.44 15.32", "C 9.88 3.55 15.64", "C 8.70 3.79 14.91", "C 8.32 2.94 13.88", "H 7.16 1.92 11.58", "H 9.48 0.05 12.37", "H 10.91 0.72 14.04", "H 11.59 2.25 15.87", "H 10.17 4.23 16.44", "H 8.09 4.66 15.15", "H 7.41 3.14 13.32", "C 3.81 1.01 11.52", "C 4.61 0.79 12.59", "C 4.65 1.59 13.82", "C 5.52 1.19 14.85", "C 5.61 1.91 16.04", "C 4.83 3.05 16.22", "C 3.97 3.47 15.20", "C 3.88 2.75 14.01", "H 3.09 1.84 11.56", "H 5.33 -0.04 12.56", "H 6.13 0.29 14.70", "H 6.30 1.58 16.82", "H 4.91 3.63 17.14", "H 3.37 4.37 15.33", "H 3.20 3.09 13.23"]}, "run_times": ["rev-vdW-DF2 relaxation of a molecule in VASP, with the learned potential PET-MAD-S choosing the steps (14 atoms): 182 s on 32 vCPUs (AMD EPYC).", "single points of a molecule in VASP, in rev-vdW-DF2, optB88-vdW, BEEF-vdW (14 atoms): 249 s on 32 vCPUs (AMD EPYC).", "single points of a molecule in VASP, in r²SCAN+rVV10 (14 atoms): 200 s on 32 vCPUs (AMD EPYC).", "search over packings with the learned potential PET-MAD-S and D3, 2 runs (56 to 70 atoms): 193 to 450 s each on 32 vCPUs (AMD EPYC, Intel Xeon).", "rev-vdW-DF2 relaxation in VASP, with the learned potential PET-MAD-S choosing the steps, 6 runs (56 to 70 atoms): 161 to 634 s each on 32 vCPUs (AMD EPYC, Intel Xeon).", "rev-vdW-DF2 relaxation in VASP, with the learned potential PET-MAD-S choosing the steps, 6 runs (28 to 42 atoms): 165 to 521 s each on 16 vCPUs (AMD EPYC).", "single points in VASP, in rev-vdW-DF2, optB88-vdW, BEEF-vdW, 2 runs (56 to 70 atoms): 156 to 292 s each on 32 vCPUs (AMD EPYC).", "single points in VASP, in r²SCAN+rVV10, 4 runs (28 to 70 atoms): 146 to 281 s each on 32 vCPUs (AMD EPYC, Intel Xeon).", "single points in VASP, in rev-vdW-DF2, with spin, 2 runs (56 to 70 atoms): 131 to 228 s each on 32 vCPUs (AMD EPYC).", "single points in VASP, in rev-vdW-DF2, optB88-vdW, BEEF-vdW, 2 runs (28 to 42 atoms): 194 to 383 s each on 16 vCPUs (AMD EPYC)."]}